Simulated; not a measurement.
{"film": "amorphous In–Ga oxide (In:Ga = 1:1)", "defect": "one Cl in place of an O", "series": "Cl atoms in place of O in amorphous In–Ga oxide (In:Ga = 1:1), from site to site", "method": "Plane-wave PAW DFT in our DFT code, at the one k-point (¼, ¼, ¼) and at the film's own fixed lattice. r²SCAN found the structures, with the middle of a smooth cutoff at 330 eV in the searches and then at 540 eV. HSE06, DD-PBE0 and HISS are single points at those structures, at 510 eV. DD-PBE0 has 1/ε∞ = 0.275 of exact exchange, by the film's calculated ε∞, and HISS is a double range-separated hybrid. An even number of electrons was relaxed without spin, and then tested for a lower magnetic state in r²SCAN, but not in the hybrids. \"HSE06, relaxed\" is no single point, but has each structure converged again in HSE06. At each charge DFT relaxed starting structures about the site. Where a first round of those gave a form of the wanted sort, with an even number of electrons, a learned potential proposed more. The lowest form of that sort was taken, which needn't be the lowest in the cell. Where hops were searched, it then settled, step by step, into any lower minimum that it reaches with its charge kept, either over less than 0.2 eV or, if that minimum is no hop away, by a way no higher than its lowest hop. The film wasn't annealed about it. At +1 it's the ion Cl⁻ at the chosen O's site, or within 2.5 Å of it. At −1, r²SCAN searched for a form that traps two further electrons on metals, of which one lies within 4.2 Å of that site or of the ion. Where there is none, or the level (+1/−1) lies over the conduction edge, it's a shallow donor as far as this search shows, and any such trap is at most metastable. Its starts had the ion at or beside its site, so that form and level are for an ion that has had no time to diffuse away. Parting into a neutral vacancy and a distant ion is often lower, and is estimated apart, where both were calculated. That adds the vacancy's formation energy to that of the added ion that is its cell's lowest in r²SCAN, with no interaction or barrier. Charge 0 wasn't searched, since all three traps of one electron that we tested gave it to the band in a larger cell. A hop moves the defect by over 1.5 Å, or changes which anions are bonded to each other. It keeps its charge all the way, and in r²SCAN has a barrier back of at least 0.15 eV. Ways on which the charge leaves for a band weren't aimed at, and don't count. A move of under 2.5 Å counts only if the ion both loses a metal and gains one. Changing places with an O was hardly searched. A hop may only cross the void that it's in, and leaving that can take several times as much, so the lowest doesn't show how mobile it is. Its hops were aimed at places between the film's atoms. Most leave its own site vacant, though an O may move in. Those by way of a second vacancy, which may be far lower, weren't searched. A hop's barrier is r²SCAN's highest saddle over the start, with no zero-point energy or correction for images. Where it has several, those within 0.1 eV of that one were tested too, and some lower ones, as where its prefactor is large. Its rate adds the waiting time over any of them that lengthens the wait by a quarter or more in some method. An untested one may still be the slowest. A rate is along that one way, and counts no time in any minimum but the start. A hop's end may fall further. A single hop may be undone, so these aren't the activation energies of diffusion. Climbing-image nudged elastic bands (NEBs) ran towards the likeliest neighbouring minima. A saddle was sought at each hump, and any that converged was relaxed down both sides, until saddles, or NEBs with no hump, joined the two ends, or a few rounds had run. The lowest hops found are given, with each sort of end in turn. Rates are from harmonic transition-state theory with quantum modes and no thermal expansion, times Skodje and Truhlar's tunnelling factor for a parabolic barrier. A prefactor is one saddle's rate divided by exp(−barrier/kT), so it includes the zero-point energy, which the barrier leaves out. Every method's rate has r²SCAN's prefactor, in which any other mode within 15 cm⁻¹ of zero counts as 15. The modes are the whole cell's, at the lower cutoff. Structures and charges are r²SCAN's. A way that was still unjoined after a few rounds of NEBs was dropped, unless those put it under every joined hop, in which case more were run. In, Ga and Zn count as bonded to O, F or N within 2.65, 2.35 and 2.5 Å, and to Cl within 0.35 more. Two anions are bonded within 2.1 Å, or 2.3 with Cl. A metal's count of O leaves out an added O₂. Its bond to O is broken or made if it passes that length by 0.15 Å on both sides.", "film's_making": "The film is modelled by 8 cubic, periodic and stoichiometric cells of 180 atoms, with no surface and no hydrogen of their own. A learned potential cooled each from a melt, at 10 K/ps from 1,900 to 700 K, at no pressure. r²SCAN relaxed the cells to zero pressure, though a cube keeps a shear stress of about 1 GPa, and aged them: it put a vacancy (neutral, and +2) or a proton at each O, or a hydride beside each metal atom, relaxed, undid that and relaxed again, and kept any form that was over 0.04 eV lower with no O–O or metal–metal bond. A wider search can still find lower ones. A sputtered or ALD film isn't made so, and its structure may differ.", "known_errors": "At 14 sites of seven such defects in two compositions, r²SCAN's search was repeated with about twice the starts and paths. Two, of F and Cl in an O's place, found lower starts and hadn't ended. Of the others' 14 lowest barriers, eight stayed within 0.05 eV, and six fell, by 3 to 23%, so a lower hop is often missed. Converged again in cells four times as large, in r²SCAN at the lower cutoff, 13 barriers moved by 0.06 eV (root mean square; 4% of their mean), and one of them by about 20%. Another, which moves 26 atoms, didn't converge there. At the same structures, 94 r²SCAN barriers, none of them O₂'s, differed in VASP by 0.05 eV (root mean square; 4% of their mean), and the oxide ion's by 9%. Against the RPA at the same structures, 131 barriers of F, Cl, N₂ and the oxide ion differed by 8% in r²SCAN, 4% in HSE06, 5% in DD-PBE0 and 14% in HISS (root mean squares, over their mean of 1.3 eV). These defects' prefactors weren't tested, and nor was the harmonic approximation.", "lab_check": "We know of no measured barrier or rate that is surely this defect's, so these values are unchecked.", "cell": {"atoms": "In36 Ga36 O108", "side_Å": 13.14, "film's_density_g/cm³": 6.02}, "site": "cell 1, site 140 (InGa2), an O that was chosen at random, apart from its cell's others", "charges": [{"charge": "+1", "start": {"it_is": "a chloride ion", "its_anions": [{"atom": "Cl", "its_metals_(and_how_many_O_each_has)": "Ga at 2.46 Å (4 O), In at 2.50 Å (5 O), In at 2.93 Å (6 O)", "Bader_charge_e": -0.69}]}, "search": "18 relaxations at neighbouring places, 30 NEBs and 24 saddles, some of which may be the same", "hops": [{"hop": "Cl moves to another place", "its_move_Å": 5.36, "its_metals": {"kept": "none", "lost": "In2Ga", "gained": "In2Ga"}, "from_its_site_at_the_start_and_the_end_Å": [1.1, 6.4], "an_O_ends_within_1_Å_of_where_it_was": false, "saddles_on_the_way": 1, "film's_change": {"furthest_move": "Cl by 5.36 Å", "move_over_0.5_Å": "1 Cl, 11 O and 1 In", "bonds_broken": "8 In–O and 1 Ga–O", "bonds_made": "7 In–O and 1 Ga–O"}, "saddle": {"its_unstable_mode_moves_most": "Cl", "its_anions": [{"atom": "Cl", "its_metals_(and_how_many_O_each_has)": "Ga at 2.22 Å (5 O), Ga at 2.57 Å (4 O), In at 2.73 Å (6 O)", "Bader_charge_e": -0.65}], "atoms_within_3.5_Å_of_the_moving_Cl_xyz": "Cl 0.00 0.00 0.00; Ga 0.08 1.38 -1.73; O 0.54 0.40 2.46; Ga 0.77 -2.01 -1.39; O 0.41 -0.43 -2.51; In -0.81 1.98 1.69; O -1.65 -1.72 1.45; Ga -0.25 -1.28 2.51; O 1.12 -2.72 0.25; O -0.26 2.95 -0.25; O -1.79 1.49 -1.90; O 1.95 2.20 -1.40; Ga 2.40 0.34 2.19", "imaginary_wavenumber_cm⁻¹": 86}, "end": {"it_is": "a chloride ion", "its_anions": [{"atom": "Cl", "its_metals_(and_how_many_O_each_has)": "Ga at 2.36 Å (4 O), In at 2.56 Å (6 O), In at 2.58 Å (5 O)", "Bader_charge_e": -0.66}]}, "end_over_the_start_eV": {"r²SCAN": 0.75, "HSE06": 0.9, "DD-PBE0": 0.95, "HISS": 1.17}, "barrier_eV": {"r²SCAN": 2.84, "HSE06": 3.0, "DD-PBE0": 3.07, "HISS": 3.4, "HSE06, relaxed": 2.99}, "barrier's_range_across_methods": {"eV": 0.56, "percent_of_their_mean": 18}, "zero-point_change_eV": -0.08, "rates": {"100 °C": {"prefactor_THz": 160.0, "log10_of_the_rate_per_second": {"r²SCAN": -24.2, "HSE06": -26.4, "DD-PBE0": -27.2, "HISS": -31.8, "HSE06, relaxed": -26.1}, "range_in_decades": 7.6}, "250 °C": {"prefactor_THz": 110.0, "log10_of_the_rate_per_second": {"r²SCAN": -13.4, "HSE06": -14.9, "DD-PBE0": -15.5, "HISS": -18.7, "HSE06, relaxed": -14.7}, "range_in_decades": 5.4}, "400 °C": {"prefactor_THz": 96.0, "log10_of_the_rate_per_second": {"r²SCAN": -7.3, "HSE06": -8.5, "DD-PBE0": -9.0, "HISS": -11.5, "HSE06, relaxed": -8.4}, "range_in_decades": 4.2}}, "notes": ["At the end, relaxing in HSE06 led to another structure, with a move of 0.6 Å, so that has no value.", "Much of the cell rearranges on the way, so its barrier and prefactor may depend strongly on the cell's size."]}], "barriers_of_the_other_hops_that_were_found,_in_r²SCAN_at_the_lower_cutoff_eV": [3.42, 3.65], "notes": ["r²SCAN's search also met a minimum 0.85 eV under the start, with the defect 0.4 Å away and 31 of the atoms moved by over 0.5 Å. That may be a gain of the film's own."]}], "note_on_the_runs": "A run of rough relaxations has up to four, with the time of all and the steps of the longest.", "run_times": ["rough r²SCAN relaxations of a search, in our DFT code, 5 runs (180 atoms): 421 to 1,546 s each on 4 vCPUs (AMD EPYC, Intel Xeon).", "rough r²SCAN bands, with their saddles and descents, in our DFT code, 30 runs (180 atoms): 306 to 5,671 s each on 4 vCPUs (AMD EPYC, Intel Xeon).", "r²SCAN saddle search and single point, in our DFT code (180 atoms): 342 s on 8 vCPUs (AMD EPYC).", "single points in HSE06, DD-PBE0, HISS, with the search for lower states, in our DFT code, 2 runs (180 atoms): 947 to 951 s each on 16 vCPUs (AMD EPYC, Intel Xeon).", "HSE06 saddle search and single point, in our DFT code (180 atoms): 937 s on 16 vCPUs (Intel Xeon).", "r²SCAN relaxation and single point, in our DFT code (180 atoms): 245 s on 8 vCPUs (AMD EPYC).", "HSE06 relaxation and single point, in our DFT code (180 atoms): 705 s on 16 vCPUs (AMD EPYC).", "the whole cell's rough r²SCAN force constants, by finite differences, in our DFT code, 2 runs (180 atoms): 16,759 to 31,398 s each on 4 vCPUs (AMD EPYC, Intel Xeon)."]}